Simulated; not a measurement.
{"series": "Adsorption of aniline on NHx-ended silicon nitride, beyond DFT", "what_changes": "its form and face", "about": "These values are gathered from the members' own records, and the series may have further members that aren't given here. A pair of members is compared in the methods that have both. The methods disagree on it if two put it in opposite orders, each by more than any stated margin, and it's otherwise too close to tell if one is within that margin. Signs are counted likewise. A percentage is null where the mean size is within the margin. Agreement between methods doesn't show that they're right.", "quantities": [{"quantity": "adsorption energy, in eV", "methods_and_checks": ["Plane-wave PAW DFT, with one adsorbate in a periodic slab's cell. A learned potential proposed the poses, r²SCAN+rVV10 relaxed the best, and the other functionals took its lowest structure, which they relaxed again on metals and left as it was elsewhere, so another form may be lower in them. Each value is for the lowest structure found in which the adsorbate stays whole, counted from the clean slab and the free adsorbate, and is negative for binding. A member that reacted in every start, or in effect in its lowest structure, is missing. Reactions weren't searched for and no barrier was calculated, so a member with no remark on a lower product may be only metastable too. Members can also differ in their cell, as each one's coverage shows, and unlike surfaces in their slab's thickness and in how fully they're ended. The methods beyond DFT are single points on r²SCAN+rVV10's structures. The RPA takes the whole slab and PBEsol's orbitals, and rSE adds renormalised single excitations. A CCSD(T)-corrected value is RPA+rSE's on the slab, or failing that r²SCAN+rVV10's, plus CCSD(T)'s difference from it on a capped cluster."], "members": [{"member": "β-Si₃N₄(0001) with 6.0 NH₂ and 6.0 NH per nm²", "note": "0.7 per nm²; hydrogen-bonded; in r²SCAN+rVV10 its class is unchecked against measurements; in CCSD(T) its class is unchecked against measurements", "CCSD(T)-corrected": -0.56, "RPA+rSE": -0.6, "RPA": -0.49, "r²SCAN+rVV10": -0.67, "rev-vdW-DF2": -0.58, "RPBE-D3": -0.69, "HSE06-D3": -0.71, "ωB97M-V": -0.67}, {"member": "amorphous Si₃N₄ with 4.3 NH₂ and 4.3 NH per nm²", "note": "0.9 per nm²; hydrogen-bonded; counted from a metastable form of the clean slab; in r²SCAN+rVV10 its class is unchecked against measurements; in CCSD(T) its class is unchecked against measurements", "CCSD(T)-corrected": -0.8, "RPA+rSE": -0.84, "RPA": -0.68, "r²SCAN+rVV10": -0.89, "rev-vdW-DF2": -0.81, "RPBE-D3": -0.92, "HSE06-D3": -0.97, "ωB97M-V": -0.92}], "agreement": {"margin": 0.05, "all methods": {"on_each_member's_sign": {"agree": 2, "disagree": 0}, "on_each_pair's_order": {"agree": 1, "disagree": 0}}, "RPA+rSE against CCSD(T)-corrected": {"on_each_member's_sign": {"agree": 2, "disagree": 0}, "on_each_pair's_order": {"agree": 1, "disagree": 0}, "mean_difference": -0.04, "mean_absolute_difference_as_percent_of_the_mean_size": 5.9, "mean_absolute_difference_in_changes_between_members_as_percent_of_their_mean_size": 0.0}, "RPA against CCSD(T)-corrected": {"on_each_member's_sign": {"agree": 2, "disagree": 0}, "on_each_pair's_order": {"agree": 1, "disagree": 0}, "mean_difference": 0.095, "mean_absolute_difference_as_percent_of_the_mean_size": 14.0, "mean_absolute_difference_in_changes_between_members_as_percent_of_their_mean_size": 20.8}, "r²SCAN+rVV10 against CCSD(T)-corrected": {"on_each_member's_sign": {"agree": 2, "disagree": 0}, "on_each_pair's_order": {"agree": 1, "disagree": 0}, "mean_difference": -0.1, "mean_absolute_difference_as_percent_of_the_mean_size": 14.7, "mean_absolute_difference_in_changes_between_members_as_percent_of_their_mean_size": 8.3}, "rev-vdW-DF2 against CCSD(T)-corrected": {"on_each_member's_sign": {"agree": 2, "disagree": 0}, "on_each_pair's_order": {"agree": 1, "disagree": 0}, "mean_difference": -0.015, "mean_absolute_difference_as_percent_of_the_mean_size": 2.2, "mean_absolute_difference_in_changes_between_members_as_percent_of_their_mean_size": 4.2}, "RPBE-D3 against CCSD(T)-corrected": {"on_each_member's_sign": {"agree": 2, "disagree": 0}, "on_each_pair's_order": {"agree": 1, "disagree": 0}, "mean_difference": -0.125, "mean_absolute_difference_as_percent_of_the_mean_size": 18.4, "mean_absolute_difference_in_changes_between_members_as_percent_of_their_mean_size": 4.2}, "HSE06-D3 against CCSD(T)-corrected": {"on_each_member's_sign": {"agree": 2, "disagree": 0}, "on_each_pair's_order": {"agree": 1, "disagree": 0}, "mean_difference": -0.16, "mean_absolute_difference_as_percent_of_the_mean_size": 23.5, "mean_absolute_difference_in_changes_between_members_as_percent_of_their_mean_size": 8.3}, "ωB97M-V against CCSD(T)-corrected": {"on_each_member's_sign": {"agree": 2, "disagree": 0}, "on_each_pair's_order": {"agree": 1, "disagree": 0}, "mean_difference": -0.115, "mean_absolute_difference_as_percent_of_the_mean_size": 16.9, "mean_absolute_difference_in_changes_between_members_as_percent_of_their_mean_size": 4.2}}}]}